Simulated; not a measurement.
{"formula": "Co2AuS4", "space_group": "Fd-3m", "property": "plasma frequency and Fermi velocity", "method": {"name": "r²SCAN", "program": "The DFT code and BoltzTraP2 26.3.1", "known_error": "In our tests on 28 metals, its plasma frequencies missed the measured ones by 13% in the median and were mostly too high, most of all in the magnets Fe and FeSn, at 1.7 and 2.6 times the measured."}, "notes": ["BoltzTraP2 interpolated the bands from 45 irreducible k-points. The sums over the Fermi surface are at 300 K, without spin–orbit coupling. The plasma frequency is Drude's, unscreened. All electrons are taken to have one mean free path λ, which isn't calculated. Correlations that make electrons heavier are left out."], "values": {"plasma_frequency_eV": 2.81, "rms_fermi_velocity_1e5_m_per_s": 3.3, "resistivity_times_mean_free_path_1e-16_ohm_m2": 21.4}, "structure": {"origin_choice": 2, "cell": {"a": 9.663}, "sites": [["Co", "16c", 0, 0, 0], ["Au", "8b", 0.375, 0.375, 0.375], ["S", "32e", 0.2323, 0.2323, 0.2323]], "relaxed_in": "r²SCAN", "starting_structure": "a guess, made by putting other elements into another crystal's structure, and relaxing or resizing it with learned potentials"}, "ground_state": {"method": "r²SCAN", "program": "dft", "energy_above_hull_meV_per_atom": 66, "magnetic_order": "none"}, "notes_on_the_results": {"notes": ["On their own k-mesh, these sums have 0.45 states per eV and atom at the Fermi level."]}, "run_times": {"this_property": ["r²SCAN single point with band energies, 2 runs (14 atoms, 6×6×6 k-mesh): 12 s (bands at 20 k-points) and 15 s (bands at 45 k-points) on 4 vCPUs (AMD EPYC).", "r²SCAN single point with band energies (14 atoms, 6×6×6 k-mesh, bands at 320 k-points): 24 s on 16 vCPUs (AMD EPYC).", "BoltzTraP2, band interpolation and Boltzmann transport, 2 runs (14 atoms): 3 s (4 bands, 20 irreducible k-points) and 3 s (5 bands, 45 irreducible k-points) on 4 vCPUs (AMD EPYC).", "Together these used 8.6 vCPU-minutes."]}}